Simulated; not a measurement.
{"property": "how strain changes a point defect's energies", "host": "4H-SiC", "formula": "SiC", "defect": "P on a site of Si paired with Sc on a site of Si", "symbol": "P_Si–Sc_Si", "method": "Plane-wave PAW DFT, in a supercell of 400 sites with one k-point at Γ, Gaussian smearing of 0.01 eV and no symmetry, at 0 K and without vibrations, dispersion or spin–orbit coupling. Each charge starts from its own lowest site, structure and spin, which a search of many sites, rebonded shapes and random moves had found in r²SCAN and HSE06, without strain and with an older build. HSE06 relaxed the atoms to 0.005 eV/Å without strain, and to 0.01 at each strain of the series. DD-r²SCAN and r²SCAN each moved the atoms again, without strain. Each method has its own lattice and elastic constants, and its cutoff's middle is 390 eV in HSE06, 450 eV in DD-r²SCAN and 450 eV in r²SCAN. DD-r²SCAN is a dielectric-dependent global hybrid on r²SCAN, whose 15.1% of exact exchange is the inverse of r²SCAN's optical permittivity. G₀W₀ gives only the slope of the host's gap, on r²SCAN's orbitals and lattice and among 6×6×2 k-points. Each relaxed cell was searched for lower electronic states, with an open shell's net spin held. A strained one starts from the unstrained structure and magnetic order, so another form may come lower under strain. Dipoles come from the stress less the perfect supercell's, averaged over the defect's own symmetry. Charged formation energies have Kumagai and Oba's correction, with r²SCAN's static permittivity and its slope in the strain. Their dipoles take the band edge's own slope, in place of the program's estimated offset.", "known_error": "Against measurements, and as a share of their mean size, HSE06 missed the volumes of 12 dopants in Si, Ge, GaAs and diamond by 20% on average, the pressure shifts of 16 levels in Si, Ge, GaAs and InP by 19%, and the traceless dipoles of 6 defects in Si and diamond by 26%, with every clear sign right. Most of those levels' shifts are largely the band's own. No other host was checked, and so no oxide or nitride.", "definitions": "Strain and stress are positive in tension. The conventional cell's a lies along x and its b in the plane of x and y, and tensors are listed as xx, yy, zz, yz, xz and xy. The elastic dipole is minus the formation energy's slope in the strain, with the atoms' chemical potentials fixed. The relaxation volume is that energy's slope in the pressure, where 1 Å³ is 6.24 meV/GPa. It's the crystal's change of volume at a fixed number of sites. An atom's listed neighbours are only its nearest, and may leave out bonds that are over about a tenth longer. A charged defect's values depend on where its electrons go, and have the Fermi level tied to the valence band's top unless they name the conduction band. Where a strain splits either edge, dipoles and slopes take its mean, while the series takes the highest valence state and the lowest conduction one. Under biaxial strain the crystal is a film on the named plane with a free face, and under uniaxial stress a bar along the named direction with free sides, both by linear elasticity. Slopes are for the printed orientation under each equivalent plane or direction. The series takes at each sign the one that lowers the energy most, as if the defect could turn. Each charge is oriented and turned by itself, so the difference of two charges' printed slopes needn't be a level's. The values hold only for the printed form and its copies under the host's symmetry. Any form on an unlike site or along an unlike bond (basal instead of along c, or the reverse) wasn't strained, though it can lie close in energy and have slopes of the other sign.", "notes": [], "host_crystal": {"space_group": "P6_3mc", "a_b_c_Å": {"HSE06": [3.073, 3.073, 10.056], "DD-r²SCAN": [3.069, 3.069, 10.048], "r²SCAN": [3.078, 3.078, 10.077]}, "volume_per_atom_Å3": {"HSE06": 10.28, "DD-r²SCAN": 10.25, "r²SCAN": 10.33}, "bulk_modulus_GPa": {"HSE06": 233, "DD-r²SCAN": 235, "r²SCAN": 227}, "elastic_constants_in_HSE06_GPa": {"C11": 528, "C12": 115, "C13": 58, "C33": 577, "C44": 171, "C66": 207}, "band_gap_eV": {"HSE06": 3.15, "DD-r²SCAN": 3.51, "r²SCAN": 2.61}, "gap_under_pressure_meV_per_GPa": {"HSE06": 2.4, "DD-r²SCAN": 3.0, "r²SCAN": 2.2, "G₀W₀": 4.4}, "dipole_to_add_per_unit_charge_for_the_conduction_band_in_HSE06_eV": [-2.6, -2.6, 6.7, 0.0, 0.0, 0.0]}, "states": [{"charge": 1, "net_spin_μB": 1, "structure_in_HSE06": {"point_group_within_0.04_Å": "1", "in_words": "One Sc has 4 C at 2.08 to 2.15 Å and 2 Si at 3.00 to 3.02 Å, and lies 0.17 Å from a site of Si, which in the perfect crystal has 4 neighbours at a mean 1.88 Å. One P has 4 C at 1.75 to 1.82 Å, and lies on a site of Si, which in the perfect crystal has 4 neighbours at a mean 1.88 Å. The host's other largest moves are C by 0.40 Å. The largest moments, in μB, are 0.42 on C and 0.12 on Sc.", "nearest_atoms_Å": ["Sc -0.79 -1.39 -0.07", "P 0.79 1.39 0.07", "C 0.93 -0.23 -0.58", "C 2.25 2.26 -0.52", "C -0.72 2.22 -0.52", "C 0.76 1.36 1.89", "C -2.50 -0.32 -0.60", "C -0.79 -1.31 2.07", "C -0.79 -3.46 -0.66", "Si -0.79 -3.15 -2.51", "Si -2.37 -0.39 -2.44"]}, "Bader_charges_and_volumes_in_HSE06": "Sc +1.79 e and 9.2 Å³; P +2.65 e and 6.0 Å³; the perfect host's C -2.87 e and 16.3 Å³; the perfect host's Si +2.87 e and 4.3 Å³", "elastic_dipole_eV": {"HSE06": [12.6, 13.4, 1.7, 0.6, 0.0, 1.9], "DD-r²SCAN": [12.8, 13.7, 1.8, 0.6, 0.0, 1.9], "r²SCAN": [13.0, 13.3, 1.9, 0.3, 0.2, 2.0]}, "relaxation_volume_Å3": {"HSE06": 6.3, "DD-r²SCAN": 6.4, "r²SCAN": 6.6}, "relaxation_volume_with_the_Fermi_level_at_the_conduction_band_Å3": {"HSE06": 6.7, "DD-r²SCAN": 6.9, "r²SCAN": 7.0}, "slopes_of_the_formation_energy": {"meV_per_%_of_biaxial_strain": {"(0 0 1)": {"HSE06": -256, "DD-r²SCAN": -262, "r²SCAN": -260}}, "meV_per_%_of_strain_under_uniaxial_stress": {"[1 0 0]": {"HSE06": -96, "DD-r²SCAN": -99, "r²SCAN": -102}, "[1 1 0]": {"HSE06": -123, "DD-r²SCAN": -127, "r²SCAN": -125}, "[0 1 0]": {"HSE06": -84, "DD-r²SCAN": -88, "r²SCAN": -84}}}}, {"charge": 0, "net_spin_μB": 0, "structure_in_HSE06": {"point_group_within_0.1_Å": "1", "in_words": "One P has 4 C at 1.74 to 1.83 Å, and lies on a site of Si, which in the perfect crystal has 4 neighbours at a mean 1.88 Å. One Sc has 4 C at 2.09 to 2.14 Å and 1 Si at 3.03 Å, and lies on a site of Si, which in the perfect crystal has 4 neighbours at a mean 1.88 Å.", "nearest_atoms_Å": ["P -0.77 -1.36 0.04", "Sc 0.77 1.36 -0.04", "C 0.69 -0.70 -0.62", "C -0.81 -3.07 -0.54", "C -2.25 -0.46 -0.55", "C -0.78 -1.32 1.87", "C -0.97 2.36 -0.64", "C 2.51 2.37 -0.65", "C 0.76 1.35 2.10", "Si 2.35 2.27 -2.46"]}, "Bader_charges_and_volumes_in_HSE06": "P +2.64 e and 6.0 Å³; Sc +1.80 e and 9.1 Å³", "elastic_dipole_eV": {"HSE06": [11.5, 13.7, 4.9, 0.0, 0.2, 1.6], "DD-r²SCAN": [11.8, 14.0, 5.0, 0.0, 0.2, 1.6], "r²SCAN": [11.3, 13.5, 4.9, 0.0, 0.2, 1.6]}, "relaxation_volume_Å3": {"HSE06": 6.9, "DD-r²SCAN": 7.0, "r²SCAN": 7.0}, "slopes_of_the_formation_energy": {"meV_per_%_of_biaxial_strain": {"(0 0 1)": {"HSE06": -241, "DD-r²SCAN": -249, "r²SCAN": -240}}, "meV_per_%_of_strain_under_uniaxial_stress": {"[1 0 0]": {"HSE06": -82, "DD-r²SCAN": -86, "r²SCAN": -83}, "[1 1 0]": {"HSE06": -119, "DD-r²SCAN": -123, "r²SCAN": -119}, "[0 1 0]": {"HSE06": -85, "DD-r²SCAN": -89, "r²SCAN": -86}}}}], "levels": [{"transition": "(+1/0)", "notes": ["In r²SCAN it lies outside the gap."], "above_the_valence_band_eV": {"HSE06": 0.18, "DD-r²SCAN": 0.34, "r²SCAN": -0.06}, "growth_of_its_distance_from_the_valence_band_meV_per_GPa": {"HSE06": 3, "DD-r²SCAN": 3, "r²SCAN": 2}, "growth_of_its_distance_from_the_conduction_band_meV_per_GPa": {"HSE06": -1, "DD-r²SCAN": 0, "r²SCAN": 0}}], "agreement_of_the_methods": "Each of the defect's volumes and slopes has 3 methods. Of the 11 that aren't close to zero, they agree on every sign, and their range is a median 4% of the largest size.", "series_in_HSE06": {"hydrostatic_pressure": {"volume_change_%": [-1.5, 0.0, 1.5], "pressure_GPa": [3.6, 0.0, -3.38], "band_gap_eV": [3.154, 3.146, 3.137], "charge_+1": {"change_in_formation_energy_meV": [139, 0, -137], "the_same_at_the_conduction_band_meV": [147, 0, -146], "mean_distance_from_Sc_to_its_4_nearest_C_Å": [2.116, 2.127, 2.138], "mean_distance_from_P_to_its_4_nearest_C_Å": [1.792, 1.801, 1.81]}, "charge_0": {"change_in_formation_energy_meV": [151, 0, -148], "mean_distance_from_P_to_its_4_nearest_C_Å": [1.793, 1.801, 1.81], "mean_distance_from_Sc_to_its_4_nearest_C_Å": [2.105, 2.116, 2.126]}, "(+1/0)_above_the_valence_band_eV": [0.191, 0.179, 0.167]}, "biaxial_strain_on_(0 0 1)": {"strain_%": [-2.0, -1.0, 0.0, 1.0, 2.0], "stress_GPa": [-13.71, -6.58, 0.0, 6.06, 11.62], "volume_change_per_unit_strain": 1.8, "band_gap_eV": [2.986, 3.073, 3.146, 3.145, 3.042], "rise_of_the_valence_top_beyond_its_mean_slope_meV": [14, 3, 0, 62, 158], "charge_+1": {"change_in_formation_energy_meV": [508, 256, 0, -198, -368], "the_same_at_the_conduction_band_meV": [348, 183, 0, -199, -472], "mean_distance_from_Sc_to_its_4_nearest_C_Å": [2.098, 2.112, 2.127, 2.142, 2.158], "mean_distance_from_P_to_its_4_nearest_C_Å": [1.783, 1.792, 1.801, 1.81, 1.82]}, "charge_0": {"change_in_formation_energy_meV": [466, 238, 0, -244, -493], "mean_distance_from_P_to_its_4_nearest_C_Å": [1.783, 1.792, 1.801, 1.811, 1.82], "mean_distance_from_Sc_to_its_4_nearest_C_Å": [2.087, 2.101, 2.116, 2.131, 2.146]}, "(+1/0)_above_the_valence_band_eV": [0.137, 0.161, 0.179, 0.132, 0.054]}, "uniaxial_stress_along_[1 0 0]_unless_another_is_named": {"strain_%": [-1.0, 0.0, 1.0], "stress_GPa": [-5.12, 0.0, 4.87], "volume_change_per_unit_strain": 0.71, "band_gap_eV": [3.04, 3.146, 3.068], "rise_of_the_valence_top_beyond_its_mean_slope_meV": [55, 0, 50], "charge_+1": {"direction": ["[0 1 0]", null, "[1 1 0]"], "change_in_formation_energy_meV": [131, 0, -81], "the_same_at_the_conduction_band_meV": [25, 0, -159], "mean_distance_from_Sc_to_its_4_nearest_C_Å": [2.121, 2.127, 2.134], "mean_distance_from_P_to_its_4_nearest_C_Å": [1.796, 1.801, 1.803]}, "charge_0": {"direction": ["[1 0 0]", null, "[1 1 0]"], "change_in_formation_energy_meV": [78, 0, -123], "mean_distance_from_P_to_its_4_nearest_C_Å": [1.797, 1.801, 1.804], "mean_distance_from_Sc_to_its_4_nearest_C_Å": [2.11, 2.116, 2.122]}, "(+1/0)_above_the_valence_band_eV": [0.126, 0.179, 0.136]}}, "run_times": ["HSE06 relaxation and search for lower states of the perfect supercell, in the DFT code (400 atoms): 36 s on one H200.", "HSE06 relaxation and search for lower states, in the DFT code, 2 runs (400 atoms): 35 to 37 s each on one H100.", "HSE06 relaxations and searches for lower states under strain of the perfect supercell, in the DFT code, 4 runs (400 atoms): 63 to 113 s each on one H200.", "HSE06 relaxations and searches for lower states under strain of the perfect supercell, in the DFT code (400 atoms): 61 s on one H100.", "HSE06 relaxations and searches for lower states under strain, in the DFT code, 2 runs (400 atoms): 220 to 248 s each on one H100.", "DD-r²SCAN relaxation and search for lower states of the perfect supercell, in the DFT code (400 atoms): 45 s on one H100.", "DD-r²SCAN relaxation and search for lower states, in the DFT code, 2 runs (400 atoms): 49 to 50 s each on one H100.", "r²SCAN relaxation and search for lower states of the perfect supercell, in the DFT code (400 atoms): 122 s on 16 vCPUs (AMD EPYC).", "r²SCAN relaxation and search for lower states, in the DFT code, 2 runs (400 atoms): 181 to 351 s each on 16 vCPUs (AMD EPYC 9755, Intel Xeon 6975P-C)."]}